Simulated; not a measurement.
{"formula": "La6Al2SiS14", "space_group": "P3", "property": "band gap", "method": {"name": "HSE06, without phonons or spin–orbit coupling, but for the values that name the coupling", "program": "dft", "known_error": "In our tests on 150 semiconductors to which it gave 1 to 4 eV, HSE06 missed the measured gap by 0.3 eV on average, and was up to about 1 eV too narrow in ionic ones."}, "notes": ["HSE06's band edges were sought on its k-mesh, at points where the ground state's bands lie at or near their edges, and where its own levels pointed to a narrower gap. So a place that symmetry doesn't fix is usually taken from those bands, and is only rough.", "Coordinates of k are in the reciprocal axes of the conventional cell."], "values": {"band_gap_eV": 2.93, "gap_type": "indirect", "valence_top_at": "Γ", "conduction_bottom_at": "near k = (0.33, 0.33, 0)", "least_direct_gap_eV": 3.09, "least_direct_gap_at": "near k = (0.33, 0.33, 0)", "band_gap_with_spin_orbit_eV": 2.91}, "structure": {"cell": {"a": 10.287, "c": 5.895}, "sites": [["La", "3d", 0.1009, 0.2999, 0], ["La", "3d", 0.46, 0.4311, 0.5121], ["Al", "1a", 0, 0, 0.5855], ["Al", "1b", "1/3", "2/3", 0.7407], ["Si", "1c", "2/3", "1/3", 0.0915], ["S", "1a", 0, 0, 0.2122], ["S", "1c", "2/3", "1/3", 0.7348], ["S", "3d", 0.1032, 0.5817, 0.9683], ["S", "3d", 0.1818, 0.4349, 0.5103], ["S", "3d", 0.2312, 0.1468, 0.73], ["S", "3d", 0.4487, 0.1903, 0.2288]], "relaxed_in": "r²SCAN", "starting_structure": "a guess, made by putting other elements into another crystal's structure, and relaxing or resizing it with learned potentials"}, "ground_state": {"method": "r²SCAN", "program": "dft", "energy_above_hull_meV_per_atom": 0, "band_gap_eV": 2.4, "magnetic_order": "none"}, "notes_on_the_results": {"notes": ["The gap with spin–orbit coupling is HSE06's, less the 0.02 eV that the coupling takes from the gap in r²SCAN on this structure."]}, "run_times": {"this_property": ["HSE06 single point with band energies (23 atoms, 24 k-points, bands at 2 k-points): 56 s on 16 vCPUs (AMD EPYC).", "r²SCAN+SOC single point with band energies (23 atoms, 24 k-points, with a search for the band edges over many further k-points): 2.2 min on 16 vCPUs (AMD EPYC).", "Together these used 50 vCPU-minutes.", "Of these, the runs added for a study of the band edges with spin–orbit coupling (methods run: r²SCAN+SOC) used 35 vCPU-minutes.", "A calculation may also rest on runs that weren't added for it."]}}